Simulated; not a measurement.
{"formula": "Cr2Pt8P", "space_group": "P4/mmm", "property": "orbital make-up of the electronic states", "method": {"name": "r²SCAN, with Löwdin's projections of the states", "program": "our DFT code", "known_error": "In our tests on 61 crystals, our DFT code and VASP agreed within 0.05 eV on a centre and 1 point on a share nine times in ten, but another choice of orbitals often changes a share by 10 to 60% of itself, and typically moves a centre by 0.1 eV, or by 0.3 for an early metal's d and 0.7 for a metal's p."}, "notes": ["Our DFT code projects the states on free atoms' orbitals, made orthogonal by Löwdin's method, and our own script averages over energy, so counts and shares are approximate.", "A shell's centre is the mean energy of the middle 80% of its filled states, over all its element's atoms, and its marks are the means around their 10% and 90% points. Its count includes its share of the bonds, so a formally empty shell has one too.", "Energies are from the Fermi level, and states are counted down to −12 eV, or −17 for Cr 3d and P 3p. A shell may have gaps between its marks, so its centre is a mean and needn't be a level. Weight in a distant band can pull a mark far out, and the centre too.", "Densities of states are of both spins, and are converged to about 5%, except beside narrow peaks and in dips. Those at the Fermi level are averaged over about 0.1 eV, so beside a steep edge they take in its tail.", "The rest of the states lies in shells that aren't named, such as most elements' outer s, or in no orbital, as between the atoms. Most metals' empty p shells aren't projected on, so their neighbours' counts and shares take in part of that weight.", "These states are calculated without spin–orbit coupling, which would split Pt 5d.", "The remaining notes are on the crystal's structure and ground state.", "r²SCAN can give a metal moments that are too large, or that the real one lacks, and can choose the wrong order."], "values": {"filled_shells": {"Cr 3d": {"electrons_per_atom": 4.8, "centre_eV": -2.09, "lower_mark_eV": -5.2, "upper_mark_eV": -0.4}, "Pt 5d": {"electrons_per_atom": 8.9, "centre_eV": -3.66, "lower_mark_eV": -6.1, "upper_mark_eV": -1.1}, "P 3p": {"electrons_per_atom": 3.5, "centre_eV": -6.41, "lower_mark_eV": -8.4, "upper_mark_eV": -1.9}}, "states_at_the_fermi_level_per_eV_per_atom": 0.9, "mean_states_per_eV_per_atom_in_ranges_from_the_fermi_level": {"−1.5 to 0 eV": 0.92, "−0.3 to 0 eV": 0.99, "0 to 0.3 eV": 0.73, "0 to 1.5 eV": 0.41}, "shares_at_the_fermi_level_percent": {"Pt 5d": 63, "Cr 3d": 29, "P 3p": 1, "the rest": 6}, "states_at_the_fermi_level_per_eV_per_atom_of_its_element": {"Cr 3d": 1.46, "Pt 5d": 0.79, "P 3p": 0.14}}, "structure": {"cell": {"a": 3.898, "c": 10.838}, "sites": [["Cr", "2g", 0, 0, 0.3227], ["Pt", "2e", 0, 0.5, 0.5], ["Pt", "2h", 0.5, 0.5, 0.319], ["Pt", "4i", 0, 0.5, 0.1344], ["P", "1c", 0.5, 0.5, 0]], "relaxed_in": "r²SCAN", "starting_structure": "a guess, made by putting other elements into another crystal's structure, and relaxing or resizing it with learned potentials"}, "ground_state": {"method": "r²SCAN", "program": "our DFT code", "energy_above_hull_meV_per_atom": 0, "magnetic_order": "ferromagnetic"}, "notes_on_the_results": {"notes": ["Within 1.5 eV of the Fermi level the density of states, per eV and atom and averaged over about 0.1 eV, is highest (1.01) at −0.15 eV. Within 1.5 eV of the Fermi level it is lowest (0.23) at +1.15 eV."]}, "run_times": {"this_property": ["Our DFT code, r²SCAN single point with density of states (11 atoms, 324 k-points, 1,734-point k-mesh for the density of states, spin-polarised): 40 s on 16 vCPUs (AMD EPYC)."]}}